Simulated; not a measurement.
{"material": "Pbcn BiVO₄(001) on P4₂/mmc PtS(110)", "family": "junctions of semiconductors and insulators", "design": {"substrate": "PtS", "film": "BiVO4 Pbcn", "fit": 1}, "method": "One abrupt interface between two stoichiometric slabs in vacuum, at 0 K, with the film strained to the substrate. Indices are on the axes of each space group's standard setting. Each crystal was relaxed beforehand in r²SCAN+rVV10 in VASP. The learned potential PET-MAD ranked its faces and endings, and with D3 chose the arrangement, and but for magnetic metals and some other magnets set the film's thinning and inner displacements and each slab's far face, which DFT holds as they are. r²SCAN+rVV10 in our DFT code (PAW, 480 eV, dipole correction) relaxed up to 6 Å on each side of the interface, and the same atoms of each slab alone, for up to three pairs of endings. The values are those of the pair with the highest work of separation less the cost of its two cuts, which is the potential's less what the bare slabs gain in DFT. Band edges are those of the unstrained bulk crystals in HSE06, plus any spin–orbit shift, lined up by the atoms' potentials in each slab's middle, and followed to the interface along any field there. The spin–orbit shifts of BiVO₄ are HSE06's own, on that build. They're how far the whole zone's edges move, against the mean potential, when the coupling is turned on. The spin–orbit shifts of PtS are from r²SCAN in VASP.", "check_against_measurements": {"summary": "The valence offsets were compared with published measurements on 103 pairs, whatever face was measured, and the conduction offsets on 40, many of them derived from measured gaps. They were 0.91 and 0.93 eV off (root mean square). Half of the valence offsets were within 0.38 eV, but 19 missed by over 1 eV, and the worst by 3.9 eV. Sorted afterwards, those with a face that is said to be made neutral by a partly filled plane, or with a warning of a field, did no better than predicting no change, and those with a gap of over 6 eV were about 1.2 eV off. The work and the dipole are unchecked. About a fifth of the library was added after this comparison: most of its magnets, ordered alloys and semimetals, every crystal of over 24 atoms, and those with Pr, Nd or a noble gas.", "properties": {"valence offset": {"bar": "missed, with a mean error in a change of 0.92 eV, against a bar of 0.35 and 1.76 for predicting no change", "least_change_taken_as_resolved": "0.95 eV"}, "conduction offset": {"bar": "missed, with a mean error in a change of 0.70 eV, against a bar of 0.35 and 1.42 for predicting no change", "least_change_taken_as_resolved": "0.95 eV"}}}, "warnings": ["Nothing tests how far the two crystals would react in time, or whether this interface could be grown. Other faces, endings or oxygen contents can give very different values."], "caution": "Some of these results are doubtful; see the notes after them.", "substrate": {"formula": "PtS", "space_group": "P4_2/mmc", "lattice_lengths_A": [3.476, 3.476, 6.121], "face": "(110)", "cells_in_the_ending": 1, "outer_planes_before_relaxing": "Pt, S₂ at 1.2 Å, Pt₂ at 2.5 Å (the cut goes through a plane of Pt₂, and leaves it partly filled, with Pt)", "on_the_relaxed_bare_face": "each element's outermost atom lies at a depth of 0.0 Å for Pt and 0.0 Å for S", "hse06_gap_eV": 1.54, "r2scan_rvv10_gap_without_spin_orbit_coupling_eV": 0.8, "spin_orbit_coupling_included": true, "bare_ionisation_energy_eV": 6.25, "bare_electron_affinity_eV": 4.71}, "film": {"formula": "BiVO4", "space_group": "Pbcn", "lattice_lengths_A": [5.014, 11.925, 5.257], "face": "(001)", "cells_in_the_ending": 1, "outer_planes_before_relaxing": "O₄, Bi₂V₂ at 1.1 Å, O₄ at 2.1 Å, O₄ at 2.7 Å", "on_the_relaxed_bare_face": "each element's outermost atom lies at a depth of 0.0 Å for O, 1.1 Å for V and 1.3 Å for Bi", "note": "The lattice lengths are the unstrained crystal's, and the bare levels the strained film's.", "hse06_gap_eV": 3.38, "r2scan_rvv10_gap_without_spin_orbit_coupling_eV": 2.7, "spin_orbit_coupling_included": true, "bare_ionisation_energy_eV": 8.18, "bare_electron_affinity_eV": 4.79}, "fit": "1 cell of BiVO₄(001) on 2 of PtS(110), with [100] along [1-10], in 60.2 Å² and 156 atoms; the film is strained by +2.7% and −1.9% in the plane and +0.6% along its normal", "values": {"valence_offset_eV": -1.9, "conduction_offset_eV": -0.05, "work_of_separation_J_per_m2": 0.67, "shortest_distance_across_A": 2.08, "interface_dipole_eV": 0.03, "alignment": "between types I and II, as the two conduction edges are nearly level"}, "standard_errors": {}, "definitions": {"valence_offset_eV": "The film's valence edge less the substrate's.", "conduction_offset_eV": "The film's conduction edge less the substrate's.", "work_of_separation_J_per_m2": "The energy to part the interface into two relaxed slabs, with the film still strained.", "shortest_distance_across_A": "The shortest distance between an atom of the substrate and one of the film.", "interface_dipole_eV": "How far joining raises the film's levels against the substrate's, from where a common vacuum level puts them."}, "search": ["the learned potential PET-MAD, with D3's dispersion, relaxed 32 placings, and has a work of separation of 0.71 J/m² for this one", "PtS ends, before relaxing and in one cell of its face, in Pt, S₂ at 1.2 Å, Pt₂ at 2.5 Å (the cut goes through a plane of Pt₂, and leaves it partly filled, with Pt)", "BiVO₄ ends, before relaxing and in one cell of its face, in O₄, Bi₂V₂ at 1.1 Å, O₄ at 2.1 Å, O₄ at 2.7 Å"], "other_endings": [], "bonding": "shortest distance across 2.08 Å (O–Pt, the film's atom first); contacts within 1.17 times their covalent radii and 0.7 Å of both atoms' shortest: O–Pt 3.3 per nm² at 2.08–2.27 Å, Bi–Pt 1.7 per nm² at 2.83 Å", "structure": {"cell_A": [[4.916, 0.0, 0.0], [0.0, 12.243, 0.0], [0.0, 0.0, 53.76]], "symbols": "Pt S S Pt Pt S S Pt Pt S S Pt Pt S S Pt Pt S S Pt Pt S S Pt Pt S S Pt Pt S S Pt Pt S S Pt Pt S S Pt Pt S S Pt Pt S S Pt Pt S S Pt Pt S S Pt Pt S S Pt Pt S S Pt Pt S S Pt Pt S S Pt O O O O Bi Bi V V O O O O O O O O Bi Bi V V O O O O O O O O Bi Bi V V O O O O O O O O Bi Bi V V O O O O O O O O Bi Bi V V O O O O O O O O Bi Bi V V O O O O O O O O Bi Bi V V O O O O", "substrate_atoms": 72, "positions_from_the_learned_potential_A": [[3.3, 11.8, 6.86], [4.71, 1.29, 6.92], [0.18, 4.38, 6.93], [1.14, 12.17, 8.29], [3.75, 2.95, 8.19], [2.42, 1.51, 9.46], [2.51, 4.54, 9.48], [3.71, 12.24, 10.67], [1.25, 3.05, 10.71], [0.0, 1.53, 11.91], [0.0, 4.59, 11.91], [1.23, 0.0, 13.14], [3.69, 3.06, 13.14], [2.46, 1.53, 14.37], [2.46, 4.59, 14.37], [3.69, 0.0, 15.6], [1.23, 3.06, 15.6], [0.0, 1.53, 16.83], [0.0, 4.59, 16.83], [1.23, 0.0, 18.06], [3.69, 3.06, 18.06], [2.46, 1.53, 19.29], [2.46, 4.59, 19.29], [3.69, 0.0, 20.52], [1.23, 3.06, 20.52], [0.0, 1.53, 21.75], [0.0, 4.59, 21.75], [1.26, 12.24, 22.95], [3.7, 3.05, 23.01], [2.44, 1.52, 24.21], [2.41, 4.58, 24.19], [3.68, 12.22, 25.48], [1.06, 3.05, 25.37], [4.69, 1.65, 26.7], [4.73, 4.51, 26.62], [3.07, 3.12, 27.36], [3.3, 5.68, 6.86], [4.71, 7.41, 6.92], [0.18, 10.5, 6.93], [1.14, 6.05, 8.29], [3.75, 9.07, 8.19], [2.42, 7.63, 9.46], [2.51, 10.66, 9.48], [3.71, 6.11, 10.67], [1.25, 9.17, 10.71], [0.0, 7.65, 11.91], [0.0, 10.71, 11.91], [1.23, 6.12, 13.14], [3.69, 9.18, 13.14], [2.46, 7.65, 14.37], [2.46, 10.71, 14.37], [3.69, 6.12, 15.6], [1.23, 9.18, 15.6], [0.0, 7.65, 16.83], [0.0, 10.71, 16.83], [1.23, 6.12, 18.06], [3.69, 9.18, 18.06], [2.46, 7.65, 19.29], [2.46, 10.71, 19.29], [3.69, 6.12, 20.52], [1.23, 9.18, 20.52], [0.0, 7.65, 21.75], [0.0, 10.71, 21.75], [1.24, 6.12, 22.95], [3.7, 9.18, 22.98], [2.45, 7.66, 24.18], [2.47, 10.72, 24.19], [3.68, 6.1, 25.41], [1.18, 9.21, 25.36], [4.88, 7.69, 26.58], [4.84, 10.65, 26.67], [3.36, 9.08, 27.53], [0.97, 5.95, 46.9], [2.43, 12.07, 46.9], [3.91, 9.75, 46.6], [4.42, 3.62, 46.6], [0.37, 8.38, 45.63], [3.03, 2.26, 45.63], [0.45, 4.85, 45.83], [2.96, 10.97, 45.83], [1.86, 4.01, 45.03], [1.55, 10.12, 45.02], [3.78, 11.89, 44.62], [4.54, 5.77, 44.62], [2.14, 7.31, 44.15], [1.26, 1.19, 44.15], [4.08, 3.01, 43.88], [4.24, 9.13, 43.88], [0.45, 11.13, 43.14], [2.96, 5.01, 43.14], [0.49, 2.17, 43.03], [2.92, 8.29, 43.03], [1.7, 9.22, 42.21], [1.7, 3.11, 42.21], [4.7, 1.11, 41.94], [3.62, 7.23, 41.94], [1.17, 5.91, 41.54], [2.23, 12.03, 41.54], [4.21, 10.1, 41.3], [4.12, 3.97, 41.3], [0.47, 8.26, 40.45], [2.93, 2.14, 40.45], [0.47, 4.86, 40.44], [2.93, 10.98, 40.44], [1.75, 3.98, 39.59], [1.65, 10.1, 39.59], [3.66, 11.96, 39.3], [4.65, 5.84, 39.3], [2.2, 7.33, 38.94], [1.21, 1.21, 38.94], [4.12, 3.08, 38.66], [4.2, 9.2, 38.66], [0.47, 11.03, 37.8], [2.93, 4.91, 37.8], [0.47, 2.19, 37.8], [2.93, 8.31, 37.8], [1.66, 9.2, 36.94], [1.75, 3.08, 36.94], [4.66, 1.21, 36.66], [3.67, 7.34, 36.66], [1.2, 5.84, 36.3], [2.2, 11.96, 36.3], [4.21, 10.1, 36.01], [4.12, 3.97, 36.01], [0.47, 8.26, 35.16], [2.93, 2.14, 35.16], [0.47, 4.86, 35.15], [2.93, 10.98, 35.15], [1.76, 4.01, 34.26], [1.68, 10.07, 34.28], [3.63, 12.02, 34.05], [4.67, 5.91, 34.08], [2.21, 7.26, 33.51], [1.19, 1.17, 33.63], [4.18, 3.1, 33.4], [4.16, 9.22, 33.34], [0.48, 11.04, 32.48], [2.96, 4.97, 32.51], [0.48, 2.21, 32.54], [2.91, 8.36, 32.46], [1.64, 9.24, 31.63], [1.8, 3.04, 31.7], [4.61, 1.2, 31.41], [3.71, 7.43, 31.28], [1.36, 5.7, 31.04], [2.03, 11.96, 30.93], [4.24, 10.2, 30.62], [4.18, 3.88, 30.63], [0.24, 8.29, 29.76], [2.99, 2.08, 30.04], [0.57, 4.82, 29.84], [2.89, 11.03, 29.79], [1.64, 3.82, 28.86], [1.95, 9.88, 28.84], [3.5, 12.2, 28.82], [4.75, 6.04, 28.99]], "relaxed_positions_A": [[3.3, 11.8, 6.86], [4.71, 1.29, 6.92], [0.18, 4.38, 6.93], [1.14, 12.17, 8.29], [3.75, 2.95, 8.19], [2.42, 1.51, 9.46], [2.51, 4.54, 9.48], [3.71, 12.24, 10.67], [1.25, 3.05, 10.71], [0.0, 1.53, 11.91], [0.0, 4.59, 11.91], [1.23, 0.0, 13.14], [3.69, 3.06, 13.14], [2.46, 1.53, 14.37], [2.46, 4.59, 14.37], [3.69, 0.0, 15.6], [1.23, 3.06, 15.6], [0.0, 1.53, 16.83], [0.0, 4.59, 16.83], [1.23, 0.0, 18.06], [3.69, 3.06, 18.06], [2.46, 1.53, 19.29], [2.46, 4.59, 19.29], [3.69, 0.0, 20.52], [1.23, 3.06, 20.52], [0.0, 1.53, 21.75], [0.0, 4.59, 21.75], [1.25, 12.24, 22.97], [3.68, 3.05, 22.98], [2.45, 1.51, 24.21], [2.41, 4.57, 24.2], [3.71, 12.2, 25.47], [1.07, 3.04, 25.38], [4.73, 1.61, 26.69], [4.78, 4.5, 26.67], [3.13, 3.08, 27.36], [3.3, 5.68, 6.86], [4.71, 7.41, 6.92], [0.18, 10.5, 6.93], [1.14, 6.05, 8.29], [3.75, 9.07, 8.19], [2.42, 7.63, 9.46], [2.51, 10.66, 9.48], [3.71, 6.11, 10.67], [1.25, 9.17, 10.71], [0.0, 7.65, 11.91], [0.0, 10.71, 11.91], [1.23, 6.12, 13.14], [3.69, 9.18, 13.14], [2.46, 7.65, 14.37], [2.46, 10.71, 14.37], [3.69, 6.12, 15.6], [1.23, 9.18, 15.6], [0.0, 7.65, 16.83], [0.0, 10.71, 16.83], [1.23, 6.12, 18.06], [3.69, 9.18, 18.06], [2.46, 7.65, 19.29], [2.46, 10.71, 19.29], [3.69, 6.12, 20.52], [1.23, 9.18, 20.52], [0.0, 7.65, 21.75], [0.0, 10.71, 21.75], [1.23, 6.12, 22.97], [3.69, 9.18, 22.96], [2.47, 7.65, 24.19], [2.46, 10.71, 24.19], [3.71, 6.07, 25.42], [1.17, 9.2, 25.37], [4.93, 7.65, 26.6], [4.87, 10.64, 26.69], [3.44, 9.04, 27.59], [1.04, 6.05, 46.9], [2.49, 12.17, 46.9], [3.97, 9.84, 46.61], [4.49, 3.72, 46.6], [0.44, 8.48, 45.63], [3.1, 2.36, 45.63], [0.52, 4.95, 45.83], [3.02, 11.07, 45.83], [1.93, 4.1, 45.03], [1.62, 10.22, 45.03], [3.85, 11.99, 44.62], [4.61, 5.86, 44.63], [2.21, 7.41, 44.15], [1.33, 1.29, 44.15], [4.15, 3.1, 43.88], [4.31, 9.22, 43.89], [0.52, 11.23, 43.14], [3.03, 5.1, 43.14], [0.56, 2.27, 43.03], [2.98, 8.38, 43.04], [1.77, 9.32, 42.21], [1.77, 3.2, 42.21], [4.77, 1.21, 41.95], [3.69, 7.33, 41.94], [1.24, 6.0, 41.54], [2.3, 12.12, 41.54], [4.28, 10.2, 41.3], [4.19, 4.07, 41.3], [0.54, 8.36, 40.45], [3.0, 2.24, 40.45], [0.54, 4.96, 40.45], [3.0, 11.08, 40.45], [1.82, 4.08, 39.59], [1.72, 10.2, 39.59], [3.73, 12.06, 39.3], [4.72, 5.93, 39.3], [2.27, 7.43, 38.94], [1.28, 1.31, 38.94], [4.19, 3.18, 38.66], [4.27, 9.3, 38.66], [0.54, 11.13, 37.8], [3.0, 5.01, 37.8], [0.54, 2.29, 37.8], [3.0, 8.41, 37.8], [1.72, 9.29, 36.95], [1.82, 3.17, 36.95], [4.73, 1.31, 36.66], [3.74, 7.43, 36.66], [1.27, 5.94, 36.3], [2.27, 12.06, 36.3], [4.28, 10.2, 36.01], [4.19, 4.07, 36.01], [0.54, 8.36, 35.16], [3.0, 2.24, 35.16], [0.54, 4.96, 35.16], [3.0, 11.08, 35.15], [1.83, 4.1, 34.27], [1.75, 10.16, 34.3], [3.69, 12.13, 34.06], [4.74, 6.02, 34.09], [2.28, 7.36, 33.53], [1.24, 1.27, 33.64], [4.24, 3.2, 33.41], [4.24, 9.31, 33.35], [0.56, 11.15, 32.47], [3.01, 5.07, 32.5], [0.54, 2.3, 32.55], [2.98, 8.46, 32.48], [1.74, 9.36, 31.65], [1.87, 3.14, 31.72], [4.68, 1.29, 31.42], [3.76, 7.51, 31.29], [1.41, 5.81, 31.09], [2.1, 12.03, 30.95], [4.34, 10.27, 30.63], [4.25, 3.95, 30.67], [0.32, 8.36, 29.79], [3.06, 2.19, 30.04], [0.63, 4.91, 29.87], [2.96, 11.09, 29.81], [1.72, 3.94, 28.91], [2.04, 9.93, 28.84], [3.57, 12.25, 28.83], [4.8, 6.11, 29.02]], "largest_force_eV_per_A": 0.072}, "notes_on_the_results": {"warnings": ["PtS's bare levels, and so the dipole, are those of its partly filled plane, and may be far from a real surface's. So may the line-up, where the crystals hardly bond.", "Alone, the slab of PtS has rearranged, moving an atom of Pt by 1.3 Å. Its bare levels are that slab's, and the work is measured against it.", "The comparison with measurements had no search of the whole zone, and took every spin–orbit shift from r²SCAN, so it doesn't test how the edges of BiVO₄ are found here."]}, "run_times": ["structure search with the learned potential PET-MAD and D3 (156 atoms): 291 s on 16 vCPUs (Intel Xeon).", "r²SCAN+rVV10 potentials and edges of a bulk crystal in our DFT code, 2 runs (4 to 24 atoms): 8 to 9 s each on 16 vCPUs (AMD EPYC, Intel Xeon).", "HSE06 band edges of a bulk crystal in our DFT code (4 atoms): 8 s on 16 vCPUs (Intel Xeon).", "HSE06 band edges of a bulk crystal in our DFT code (24 atoms): 12 s on 60 vCPUs (AMD EPYC).", "r²SCAN+rVV10 relaxation of a slab in our DFT code, 3 runs (72 to 156 atoms): 152 to 1,415 s each on 16 vCPUs (AMD EPYC, Intel Xeon).", "r²SCAN+rVV10 single point of a slab in our DFT code, 3 runs (72 to 156 atoms): 35 to 269 s each on 16 vCPUs (AMD EPYC).", "HSE06 band edges of PtS, at listed points and over the zone, in our DFT code (4 atoms): 7 s on 16 vCPUs (AMD EPYC).", "HSE06 band edges of BiVO₄, at listed points and over the zone, in our DFT code (24 atoms): 27 s on 16 vCPUs (AMD EPYC).", "HSE06 band edges of BiVO₄ over the zone, without and with spin–orbit coupling, each started from r²SCAN, in our DFT code (24 atoms): 334 s on 16 vCPUs (Intel Xeon)."]}